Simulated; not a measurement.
{"what": "One Ar atom of 25 eV hits Si(100)-(2×1), with one Cl on each dimer atom, along the normal, as an ion from a plasma would", "aimed_at": "point 2 of an evenly scattered sequence", "series": "Other records change one of the energy, the projectile, the angle, the aim and the surface.", "method": "Born–Oppenheimer dynamics on r²SCAN forces from plane-wave PAW DFT in VASP, at a cutoff of 400 eV, with the PAW files Si_GW, H_GW, Cl_h and Ar_GW, the Γ point, Gaussian smearing of 0.08 eV and no dipole correction. Our script moved the atoms by velocity Verlet, with a varying time step. The slab was relaxed in r²SCAN, to forces of 0.03 eV/Å, and starts at rest, with no thermal or zero-point motion. The Ar arrives as a neutral atom with 25 eV far from the surface, and stands for an ion that has been neutralised on its way in. The atoms at the slab's back are on weak springs, with friction and a mass of at least 16 daltons, so that they take up the shock as a deep solid would. Atoms over 6.1 Å to the side of the first contact have a weaker friction, which takes up what would have spread sideways, unless the projectile has touched them or they're off their sites. Spin-polarised states are tried as atoms come loose. They're also tried every 70 steps while a bond is broken. If a trial's state is lower, and the atom or group that gains the moment is loose, that gets the difference back as motion, having been pulled back by too high a state. Otherwise the difference is lost. Whatever comes clear of the slab is taken out of the cell, and its energy is corrected for the rest of its way by calculating it and the slab apart. The run ends 60 fs after the last atom had 1 eV or was on its way out, or at a limit of time or steps. It goes on for up to 510 fs after the hardest collision while a halogen, or a projectile heavier than He, is driven in and most of the energy is potential, since it may then rebound. If a bond has changed, an atom other than H is over 2 Å from its place, or the slab has gained or lost an atom, it's then relaxed with its back held, which is a sudden quench.", "surface": "The slab was cut from the bulk crystal, with 7 atomic layers and an H-capped back. The lowest 2 layers and their H are held. For this impact it was repeated sideways, to 2 times the area and thickened by 2.7 Å of its crystal. The cell is Si₁₄₄Cl₁₆H₃₂, over 236 Å², and 13.6 Å thick. Here only 64 atoms count as its back, and the rest are free.", "known_errors": "This is one trajectory, and no yield or mean. The first collision changes smoothly with the aim and the energy, but what leaves and what damage stays can change wholly with a shift of a few tenths of an Å, as a real surface's vibrations would bring. The surface is undamaged, where one under a plasma is soon disordered. The electrons stay in their ground state, so an ion's neutralisation energy and any heating of the electrons are left out. Along the part of its path that lies no more than 1 Å outside the slab, Lindhard and Scharff's formula puts the projectile's loss to them at 0.3 eV (1% of its energy), which is only a rough guide for so slow an atom. The usual cells' sizes and frictions were tested with the learned potential NEP89 and a ZBL repulsion, on 780 impacts of Ar at 25 to 75 eV on 13 surfaces, against cells of about 800 to 1,500 atoms, which for the amorphous ones were wider but no deeper. The projectile's fate was the same in 97%, and the energy that it kept differed by a mean 0.4% of the impact's. Where either cell lost an atom off its top, both lost as many in about 70%. The counts of broken bonds differed by 28% of their mean. This sort of impact hasn't been checked against measurements.", "depths": "Depths count down from the host's top, which is the highest atom of its own elements in the slab at rest, outside any loose molecule, and are negative above that. Bonds are judged by distance.", "first_atoms_near_the_line_of_flight_in_r²SCAN": [{"atom": "Cl", "depth_Å": -1.94, "off_the_line_by_Å": 0.51, "bonded_to": "1 Si", "its_shortest_bond_Å": 2.06, "Bader_charge_e": -0.74}, {"atom": "Si", "depth_Å": 0.0, "off_the_line_by_Å": 0.27, "bonded_to": "3 Si and 1 Cl", "its_shortest_bond_Å": 2.06, "Bader_charge_e": 0.73}, {"atom": "Si", "depth_Å": 1.21, "off_the_line_by_Å": 1.79, "bonded_to": "4 Si", "its_shortest_bond_Å": 2.35}, {"atom": "Si", "depth_Å": 4.02, "off_the_line_by_Å": 1.42, "bonded_to": "4 Si", "its_shortest_bond_Å": 2.33}], "outcome_in_r²SCAN": "The Ar is reflected, and keeps 0.24 eV (1.0% of its energy). Nothing else leaves within 482 fs. No bond is left broken or new.", "the_trajectory_in_r²SCAN": {"fs": 482, "steps": 189, "the_projectile's_greatest_depth_Å": -2.59, "its_closest_approaches_Å": {"Cl": 1.64, "Si": 3.12}, "falls_to_a_lower_electronic_state": ["0.01 eV at 128 fs"], "what_came_clear": [{"what": "Ar", "through": "the top", "clear_after_fs": 275, "kinetic_energy_far_away_eV": 0.24, "degrees_from_the_normal": 16, "turned_by_degrees": 164, "cost_of_the_rest_of_its_way_when_taken_out_eV": 0.02}], "greatest_kinetic_energy_of_one_of_the_slab's_atoms_eV": {"Si": {"in_the_trajectory": 4.1, "from_a_head-on_collision_of_two_free_atoms": 24.24}, "Cl": {"in_the_trajectory": 15.18, "from_a_head-on_collision_of_two_free_atoms": 24.91}}, "where_the_energy_is_at_the_end_eV": {"the_motion_of_all_that_left": 0.24, "the_motion_of_all_that_stayed": 7.01, "potential_energy": 9.82, "taken_up_by_friction": 7.87, "lost_in_changes_of_electronic_state": 0.01, "lost_by_the_total's_error": 0.05}, "some_steps": {"columns": ["fs", "the projectile's depth, Å", "its kinetic energy, eV", "its nearest atom, Å", "the slab's kinetic energy, eV", "the potential energy, eV"], "rows": [[1.2, -5.56, 25.01, "Cl 3.66", 0.0, -0.01], [7.1, -4.91, 24.93, "Cl 3.01", 0.0, 0.08], [13.1, -4.26, 23.87, "Cl 2.38", 0.02, 1.13], [19.4, -3.62, 17.39, "Cl 1.82", 0.68, 6.95], [24.1, -3.25, 8.49, "Cl 1.64", 4.37, 12.24], [29.8, -3.0, 3.26, "Cl 1.85", 12.82, 8.91], [45.9, -2.78, 3.02, "Cl 2.81", 18.95, 3.04], [63.7, -2.64, 1.76, "Cl 2.45", 15.32, 7.91], [87.9, -2.59, 1.18, "Cl 2.86", 11.37, 12.43], [116.0, -2.65, 0.73, "Cl 2.75", 8.58, 15.29], [200.0, -3.39, 0.28, "Cl 3.55", 8.04, 14.95], [242.0, -3.86, 0.28, "Cl 3.91", 8.29, 13.76], [284.0, null, null, null, 8.63, 12.6], [452.0, null, null, null, 6.36, 11.18]]}}, "the_hardest_collision": {"about": "The step with the greatest force on the projectile, before anything had left. Its potential energy counts from the slab at rest and the projectile far away, and is a single point in each method on r²SCAN's structures. ", "fs": 24.1, "depth_Å": -3.25, "nearest_atom": "Cl", "distance_Å": 1.64, "r²SCAN_force_eV_per_Å": 31.9, "the_projectile's_kinetic_energy_eV": 8.49, "potential_energy_eV": {"r²SCAN": 12.23, "r²SCAN+rVV10": 12.12, "PBEsol": 11.47, "RPBE": 12.3}, "the_methods'_spread": "0.83 eV, which is 3% of the impact's energy", "potential_energy_in_tests_eV": {"r²SCAN with a cutoff of 600 eV": 12.18}}, "starting_structure": {"about": "36 atoms at and beneath the first contact, relaxed in r²SCAN. All places are in Cartesian Å, with x and y from the aim, and z from the host's top. The line of flight crosses x = y = 0 at z = 3.93.", "cell": [[10.872, 10.872, 0.0], [-10.872, 10.872, 0.0], [0.0, 0.0, 27.6]], "r²SCAN_gap_on_these_k-points_eV": 1.22, "atoms": ["Cl 0.22 -0.47 1.94", "Cl 2.93 2.25 1.94", "Cl -2.50 -3.18 1.94", "Cl -2.48 2.23 1.93", "Cl 2.96 -3.20 1.93", "Cl 0.24 4.95 1.93", "Cl -5.20 -0.49 1.93", "Cl 5.67 -0.49 1.93", "Si -0.27 0.02 0.00", "Si 2.44 2.74 0.00", "Si -2.99 -2.69 0.00", "Si -1.98 1.74 0.00", "Si 0.73 4.45 0.00", "Si -4.70 -0.98 0.00", "Si 3.45 -3.70 0.00", "Si 1.52 0.95 -1.21", "Si -1.20 -1.77 -1.21", "Si 4.24 3.66 -1.21", "Si -3.91 -4.49 -1.21", "Si -1.06 3.53 -1.21", "Si -3.78 0.81 -1.21", "Si 4.37 -1.90 -1.21", "Si 1.66 -4.62 -1.21", "Si 2.95 -0.48 -2.45", "Si 0.23 -3.19 -2.45", "Si -2.49 4.96 -2.45", "Si -5.21 2.24 -2.45", "Si 0.23 2.24 -2.69", "Si -2.48 -0.48 -2.69", "Si 1.59 -1.84 -3.84", "Si 4.31 0.88 -3.84", "Si -1.13 -4.56 -3.84", "Si -1.12 0.88 -4.02", "Si 1.59 3.59 -4.02", "Si -3.84 -1.84 -4.02", "Si 0.26 -0.51 -5.29"]}, "run_times": ["r²SCAN relaxation in VASP (192 atoms): 1,309 s on 32 vCPUs (AMD EPYC).", "single points of a free atom or molecule in VASP, in several spin states (r²SCAN), 2 runs (1 atoms): 32 to 34 s each on 16 vCPUs (AMD EPYC, Intel Xeon).", "a leg of a r²SCAN trajectory in VASP, 5 runs (193 atoms): 3,452 to 7,477 s each on 32 vCPUs (AMD EPYC, Intel Xeon).", "single points in VASP (r²SCAN, r²SCAN+rVV10, PBEsol, RPBE), 2 runs (192 to 193 atoms): 593 to 635 s each on 32 vCPUs (AMD EPYC).", "single points of a free atom or molecule in VASP, in several spin states (r²SCAN, r²SCAN+rVV10, PBEsol, RPBE) (1 atoms): 54 s on 16 vCPUs (AMD EPYC).", "r²SCAN relaxation in VASP, after an impact (192 atoms): 4,156 s on 32 vCPUs (AMD EPYC).", "r²SCAN single point in VASP, with Bader's charges by critic2 (192 atoms): 836 s on 32 vCPUs (Intel Xeon).", "single point in VASP (r²SCAN), 2 runs (192 to 193 atoms): 288 to 501 s each on 32 vCPUs (AMD EPYC)."]}